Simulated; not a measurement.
{"material": "amorphous Si₄₄Ta₃₂Y₂₄ oxide", "family": "silicate, aluminate and oxynitride glasses", "design": {"Al": 0, "Mg": 0, "Sr": 0, "La": 0, "Y": 24, "Sc": 0, "Ta": 32, "Ti": 0, "nitrogen": 0}, "nominal_atomic_percent": {"Si": 14.47, "Ta": 10.53, "Y": 7.89, "O": 67.11}, "method": "One small cell of this glass, which a learned potential quenched from the melt. r²SCAN in the DFT code relaxed the atoms without spin, in a cell whose volume the potential had set, and HSE06 was run on the result. A gap lies between a cell's highest filled and lowest empty levels at Γ, so tail and defect states count. The formation energy is from the elements' crystals and O₂ and N₂ molecules, with no correction. The quench is many orders of magnitude faster than any real melt's, and the glass has no hydrogen or pores, so a deposited film may be denser or lighter. This composition may crystallise or unmix when it is really melted.", "check_against_measurements": "None of these values has been checked against measurements.", "atoms_in_the_cell": {"O": 53, "Si": 12, "Ta": 8, "Y": 6}, "shows_crystalline_order": false, "formation_energy_ev_per_atom": -3.122, "r2scan_gap_ev": 4.236, "hse06_gap_ev": 5.344, "relaxation": {"converged": true, "steps": 7, "energy_change_ev": -0.234, "largest_force_left_ev_per_angstrom": 0.051}, "structure_from_the_learned_potential": {"cubic_cell_side_angstrom": 10.418, "positions_angstrom": {"O": [[6.993, 3.318, 3.498], [4.549, 7.377, 4.137], [5.504, 2.582, 9.059], [2.352, 9.45, 8.834], [8.859, 1.505, 1.286], [9.853, 3.772, 2.384], [8.907, 4.319, 5.155], [9.841, 4.657, 7.9], [6.964, 0.791, 2.958], [4.974, 0.032, 8.611], [5.894, 7.733, 6.501], [9.579, 1.446, 4.133], [8.688, 10.034, 5.986], [0.652, 9.573, 6.863], [1.212, 8.716, 0.73], [8.831, 8.857, 0.989], [1.974, 4.94, 2.78], [7.57, 4.209, 9.183], [0.931, 1.755, 6.226], [10.103, 8.809, 9.144], [0.503, 6.605, 4.702], [7.212, 8.082, 4.501], [1.263, 6.076, 0.357], [6.234, 5.577, 4.937], [5.256, 8.01, 9.477], [4.011, 5.966, 0.275], [2.742, 6.382, 8.441], [10.106, 3.728, 10.173], [3.209, 1.997, 7.898], [2.284, 4.059, 9.892], [4.387, 1.863, 2.492], [7.953, 1.685, 8.525], [6.166, 7.271, 1.449], [6.644, 3.346, 6.838], [8.934, 7.044, 6.646], [1.319, 4.571, 6.148], [10.118, 7.058, 2.276], [0.388, 0.873, 8.964], [3.989, 10.003, 6.153], [2.044, 8.135, 3.123], [1.883, 2.496, 1.618], [3.63, 1.382, 0.011], [2.739, 7.681, 5.784], [10.224, 9.132, 4.011], [7.312, 9.161, 8.284], [3.842, 8.405, 1.176], [2.564, 0.067, 2.01], [2.02, 0.05, 4.57], [4.125, 3.902, 5.207], [5.352, 1.719, 4.898], [4.856, 9.891, 3.53], [9.053, 6.213, 9.966], [6.619, 10.037, 0.26]], "Si": [[4.867, 7.311, 0.553], [0.405, 7.732, 3.541], [9.096, 4.712, 9.362], [5.442, 1.009, 3.432], [4.307, 1.509, 8.991], [2.611, 5.662, 9.851], [5.923, 7.144, 4.939], [2.439, 8.935, 1.682], [6.951, 2.907, 8.402], [3.125, 1.481, 1.514], [0.848, 9.788, 8.465], [6.064, 9.457, 9.309]], "Ta": [[10.09, 7.621, 0.372], [6.029, 3.687, 5.109], [8.598, 2.381, 2.87], [9.998, 5.381, 6.04], [3.394, 9.079, 4.667], [1.018, 4.165, 1.391], [7.803, 8.499, 6.507], [0.112, 0.219, 5.329]], "Y": [[3.153, 1.739, 5.76], [3.64, 8.237, 7.741], [8.787, 0.308, 9.932], [2.68, 5.608, 4.746], [1.053, 2.898, 8.247], [7.111, 9.011, 2.293]]}}, "structure_relaxed_by_dft": {"cubic_cell_side_angstrom": 10.418, "positions_angstrom": {"O": [[7.018, 3.34, 3.535], [4.534, 7.347, 4.178], [5.507, 2.562, 9.01], [2.357, 9.443, 8.803], [8.778, 1.55, 1.27], [9.879, 3.767, 2.381], [9.045, 4.377, 5.168], [9.865, 4.691, 7.9], [6.973, 0.793, 2.995], [4.984, 10.41, 8.594], [5.856, 7.763, 6.522], [9.587, 1.432, 4.093], [8.64, 10.069, 5.983], [0.612, 9.598, 6.864], [1.201, 8.68, 0.713], [8.805, 8.862, 0.961], [1.978, 4.981, 2.731], [7.58, 4.188, 9.144], [0.879, 1.76, 6.231], [10.123, 8.789, 9.139], [0.541, 6.61, 4.682], [7.2, 8.073, 4.532], [1.244, 6.029, 0.336], [6.243, 5.576, 5.028], [5.24, 8.002, 9.516], [4.003, 5.953, 0.292], [2.73, 6.398, 8.457], [10.11, 3.708, 10.155], [3.202, 1.957, 7.875], [2.307, 4.046, 9.893], [4.404, 1.809, 2.48], [7.961, 1.659, 8.488], [6.142, 7.274, 1.501], [6.662, 3.321, 6.802], [8.962, 7.106, 6.62], [1.396, 4.585, 6.121], [10.112, 7.076, 2.262], [0.396, 0.86, 8.974], [3.955, 10.03, 6.14], [2.024, 8.155, 3.128], [1.93, 2.511, 1.623], [3.648, 1.354, 10.402], [2.74, 7.709, 5.798], [10.185, 9.107, 4.056], [7.314, 9.136, 8.308], [3.823, 8.383, 1.204], [2.539, 0.063, 1.981], [1.991, 0.082, 4.585], [4.095, 3.918, 5.153], [5.316, 1.733, 4.891], [4.87, 9.863, 3.548], [9.048, 6.184, 10.001], [6.607, 10.044, 0.274]], "Si": [[4.857, 7.292, 0.587], [0.4, 7.742, 3.536], [9.101, 4.701, 9.355], [5.444, 0.982, 3.454], [4.319, 1.473, 8.956], [2.617, 5.654, 9.85], [5.908, 7.148, 4.983], [2.414, 8.925, 1.667], [6.966, 2.883, 8.373], [3.154, 1.469, 1.492], [0.853, 9.783, 8.468], [6.066, 9.432, 9.337]], "Ta": [[10.058, 7.623, 0.366], [6.0, 3.688, 5.101], [8.611, 2.396, 2.862], [10.096, 5.427, 6.07], [3.382, 9.095, 4.692], [1.048, 4.176, 1.37], [7.804, 8.518, 6.504], [0.105, 0.225, 5.346]], "Y": [[3.096, 1.791, 5.729], [3.677, 8.226, 7.755], [8.782, 0.306, 9.926], [2.708, 5.659, 4.685], [1.04, 2.895, 8.311], [7.104, 9.015, 2.314]]}}, "run_times": ["a learned potential's quench at 7 K/ps in LAMMPS, 4 melts to a run, 4 runs (401 to 402 atoms): 2,832 to 3,057 s each on 4 vCPUs (Intel Xeon).", "a learned potential's quench of 6 small cells in LAMMPS (79 atoms): 231 s on 4 vCPUs (AMD EPYC).", "r²SCAN relaxation, 6 runs (79 to 82 atoms): 36 to 106 s each on 16 vCPUs (AMD EPYC, Intel Xeon).", "r²SCAN single point, 6 runs (79 to 82 atoms): 6 to 12 s each on 16 vCPUs (AMD EPYC, Intel Xeon).", "HSE06 single point, 6 runs (79 to 82 atoms): 13 to 53 s each on 16 vCPUs (AMD EPYC, Intel Xeon)."]}